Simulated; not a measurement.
{"formula": "Au3GeP7", "space_group": "P2_1/m", "property": "orbital make-up of the electronic states", "method": {"name": "r²SCAN, with Löwdin's projections of the states", "program": "our DFT code", "known_error": "In our tests on 61 crystals, our DFT code and VASP agreed within 0.05 eV on a centre and 1 point on a share nine times in ten, but another choice of orbitals often changes a share by 10 to 60% of itself, and typically moves a centre by 0.1 eV, or by 0.3 for an early metal's d and 0.7 for a metal's p."}, "notes": ["Our DFT code projects the states on free atoms' orbitals, made orthogonal by Löwdin's method, and our own script averages over energy, so counts and shares are approximate.", "A shell's centre is the mean energy of the middle 80% of its filled states, over all its element's atoms, and its marks are the means around their 10% and 90% points. Its count includes its share of the bonds, so a formally empty shell has one too.", "Energies are from the Fermi level, and states are counted down to −12 eV, or −17 for Ge 4s, Ge 4p and P 3p. A shell may have gaps between its marks, so its centre is a mean and needn't be a level. Weight in a distant band can pull a mark far out, and the centre too.", "Densities of states are of both spins, and are converged to about 5%, except beside narrow peaks and in dips. Those at the Fermi level are averaged over about 0.1 eV, so beside a steep edge they take in its tail.", "The rest of the states lies in shells that aren't named, such as most elements' outer s, or in no orbital, as between the atoms. Most metals' empty p shells aren't projected on, so their neighbours' counts and shares take in part of that weight.", "These states are calculated without spin–orbit coupling, which would split Au 5d."], "values": {"filled_shells": {"Au 5d": {"electrons_per_atom": 9.6, "centre_eV": -5.15, "lower_mark_eV": -6.8, "upper_mark_eV": -3.0}, "Ge 4s": {"electrons_per_atom": 1.5, "centre_eV": -9.2, "lower_mark_eV": -12.6, "upper_mark_eV": -3.1}, "Ge 4p": {"electrons_per_atom": 2.6, "centre_eV": -4.78, "lower_mark_eV": -10.0, "upper_mark_eV": -1.6}, "P 3p": {"electrons_per_atom": 3.5, "centre_eV": -5.21, "lower_mark_eV": -10.5, "upper_mark_eV": -1.5}}, "states_at_the_fermi_level_per_eV_per_atom": 0.074, "mean_states_per_eV_per_atom_in_ranges_from_the_fermi_level": {"−1.5 to 0 eV": 0.26, "−0.3 to 0 eV": 0.093, "0 to 0.3 eV": 0.059, "0 to 1.5 eV": 0.23}, "shares_at_the_fermi_level_percent": {"P 3p": 51, "Au 5d": 17, "Ge 4s": 5, "Ge 4p": 3, "the rest": 24}, "states_at_the_fermi_level_per_eV_per_atom_of_its_element": {"Au 5d": 0.045, "Ge 4s": 0.043, "Ge 4p": 0.021, "P 3p": 0.059}}, "structure": {"cell": {"a": 6.237, "b": 10.892, "c": 6.345, "beta": 108.16}, "sites": [["Au", "2e", 0.0674, 0.25, 0.3053], ["Au", "4f", 0.3122, 0.6064, 0.6904], ["Ge", "2e", 0.6956, 0.25, 0.9557], ["P", "2e", 0.2861, 0.25, 0.7163], ["P", "4f", 0.1686, 0.0794, 0.831], ["P", "4f", 0.2014, 0.5962, 0.2854], ["P", "4f", 0.283, 0.0884, 0.1944]], "relaxed_in": "r²SCAN", "starting_structure": "a guess, made by putting other elements into another crystal's structure, and relaxing or resizing it with learned potentials"}, "ground_state": {"method": "r²SCAN", "program": "our DFT code", "energy_above_hull_meV_per_atom": 23, "magnetic_order": "none"}, "notes_on_the_results": {"notes": ["Within 1.5 eV of the Fermi level the density of states, per eV and atom and averaged over about 0.1 eV, is highest (0.46) at −1.45 eV. Within 1.5 eV of the Fermi level it is lowest (0.054) at +0.10 eV."]}, "run_times": {"this_property": ["Our DFT code, r²SCAN single point with density of states (22 atoms, 144 k-points, 726-point k-mesh for the density of states): 84 s on 16 vCPUs (AMD EPYC)."]}}